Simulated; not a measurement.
{"property": "segregation of a dopant, solute or vacancy to a planar fault", "host": "AlP", "host_structure": "zinc-blende", "fault": "intrinsic stacking fault on (1 1 1)", "guest": "Mn on a site of Al, at a charge of −1", "series": ["Guests on sites of Al at the intrinsic stacking fault on (1 1 1) in zinc-blende AlP"], "definition": "A segregation energy is that of the cell with the guest at a site, less that with it at the reference, 12.3 Å from the fault's middle. A negative one means that the fault binds the guest. The cell has a uniform background of opposite charge, and no free carriers. The record is for this charge alone, which needn't be the stable one. The fault is polar: in r²SCAN an electron's potential energy steps by +0.067 eV across it, as the height rises towards the cation face. So a negative guest lies 0.067 eV higher anywhere above the fault, until free carriers screen the step. Its energies are shifted to count from the crystal on the other side, with the repeated cell's own field taken out. Every method takes r²SCAN's step, so they agree more than they otherwise would.", "method": "r²SCAN, with plane waves and PAW, in a fixed periodic cell of 192 sites, in which the faults lie 25 Å apart and the guest 13.4 Å from its images. The learned potential PET-MAD, which knows no charge, relaxed 24 starts, with the guest or its neighbours pushed off each site. r²SCAN relaxed every atom, from each ideal site, shaken and without symmetry. The plane waves faded out smoothly about a cutoff of 480 eV, with Gaussian smearing of 0.01 eV, and energies are taken to zero width. The k-mesh was 2×2×1, shifted off Γ. The DFT code's search for lower electronic states ran on each final structure, and included magnetic ones. HSE06 and PBEsol repeated the main sites as single points on r²SCAN's structures, at 360 and 360 eV. The structures were scaled by 0.998 for PBEsol, which brings the pure host to that functional's own volume. There is no spin–orbit coupling, and no vibration or temperature. Neighbours are listed out to 2.89 Å, or to 1.22 times the nearest one's distance if that is more.", "known_errors": "No segregation energy has been checked against a measurement. Wider or longer cells moved ten guests' energies by 0.003 eV (3%) on average, and at most by 0.019. A search with about three times the starts, and harder shakes, changed one of 32 cases drawn at random by over 0.01 eV: an interstitial H, by 0.08. None of those guests had a lone pair.", "segregation_energy_on_the_site_nearest_the_fault's_middle_eV": {"r2SCAN": 0.019, "HSE06": 0.009, "PBEsol": 0.036}, "agreement": "A method is within 0.01 of zero, so the sign is unsure. They span 0.027, or 127% of their mean size.", "lowest_site_near_the_fault": {"height_ang": -2.78, "segregation_energy_eV": {"r2SCAN": -0.012, "HSE06": -0.017, "PBEsol": -0.006}}, "sites": [{"height_ang": 0.4, "segregation_energy_eV": {"r2SCAN": 0.019, "HSE06": 0.009, "PBEsol": 0.036}, "r2SCAN": {"without_the_guest": {"stacking": "hexagonal", "neighbours_ang": "3 P at 2.373, 1 P at 2.379", "bader_charge_e": 2.21}, "neighbours_ang": "4 P at 2.429", "move_off_the_site_ang": 0.01, "bader_charge_e": 1.03, "moment_muB": 4.32, "gap_on_a_mesh_that_misses_the_band_edges_eV": 1.57}}, {"height_ang": -2.78, "segregation_energy_eV": {"r2SCAN": -0.012, "HSE06": -0.017, "PBEsol": -0.006}, "r2SCAN": {"without_the_guest": {"stacking": "hexagonal", "neighbours_ang": "3 P at 2.374, 1 P at 2.379", "bader_charge_e": 2.21}, "neighbours_ang": "4 P at 2.425", "move_off_the_site_ang": 0.0, "bader_charge_e": 1.02, "moment_muB": 4.31, "gap_on_a_mesh_that_misses_the_band_edges_eV": 1.6}}, {"height_ang": 3.56, "segregation_energy_eV": {"r2SCAN": 0.063}, "r2SCAN": {"without_the_guest": {"stacking": "cubic", "neighbours_ang": "4 P at 2.371", "bader_charge_e": 2.22}, "neighbours_ang": "4 P at 2.426", "move_off_the_site_ang": 0.01, "bader_charge_e": 1.03, "moment_muB": 4.31, "gap_on_a_mesh_that_misses_the_band_edges_eV": 1.56}}, {"height_ang": -5.94, "segregation_energy_eV": {"r2SCAN": -0.003}, "r2SCAN": {"without_the_guest": {"stacking": "cubic", "neighbours_ang": "4 P at 2.372", "bader_charge_e": 2.21}, "neighbours_ang": "4 P at 2.422", "move_off_the_site_ang": 0.0, "bader_charge_e": 1.02, "moment_muB": 4.3, "gap_on_a_mesh_that_misses_the_band_edges_eV": 1.62}}, {"height_ang": 9.89, "segregation_energy_eV": {"r2SCAN": 0.067}, "r2SCAN": {"without_the_guest": {"stacking": "cubic", "neighbours_ang": "4 P at 2.372", "bader_charge_e": 2.21}, "neighbours_ang": "4 P at 2.422", "move_off_the_site_ang": 0.0, "bader_charge_e": 1.02, "moment_muB": 4.3, "gap_on_a_mesh_that_misses_the_band_edges_eV": 1.62}}, {"height_ang": -12.27, "role": "the reference", "stands_at_eV": 0.0, "r2SCAN": {"without_the_guest": {"stacking": "cubic", "neighbours_ang": "4 P at 2.372", "bader_charge_e": 2.21}, "neighbours_ang": "4 P at 2.422", "move_off_the_site_ang": 0.0, "bader_charge_e": 1.02, "moment_muB": 4.3, "gap_on_a_mesh_that_misses_the_band_edges_eV": 1.66}}], "clean_fault_r2SCAN": {"energy_mJ_per_m2": 22.4, "expansion_along_the_normal_ang": 0.019, "volume_for_each_site_ang3": 20.57}, "perfect_crystal_r2SCAN": {"space_group": "F-43m (216)", "unstrained_cell_to_which_the_indices_refer": {"a_ang": 5.478, "b_ang": 5.478, "c_ang": 5.478, "alpha": 90.0, "beta": 90.0, "gamma": 90.0}, "bulk_modulus_at_fixed_shape_and_sites_GPa": 90, "unstrained_gap_eV": 1.92}, "structures_r2SCAN": {"about": "The atoms are those nearest the guest, in Å from it, with z along the fault's normal.", "cell_ang": [[11.621, -6.709, 0.0], [0.0, 13.419, 0.0], [0.0, 0.0, 25.322]], "at_a_height_of_0.4_ang": ["Mn 0.000 0.000 0.000", "P 0.000 0.000 2.428", "P -1.980 -1.143 -0.821", "P 0.000 2.287 -0.820", "P 1.980 -1.143 -0.821", "Al -1.920 -1.108 3.166", "Al 0.000 2.218 3.167", "Al 1.921 -1.109 3.167", "Al 1.917 3.360 -0.023", "Al 3.868 -0.020 -0.023", "Al -1.952 -3.340 -0.023", "Al 1.951 -3.340 -0.023", "Al -3.868 -0.020 -0.023", "Al -1.917 3.360 -0.023", "Al -1.946 -1.124 -3.163", "Al 0.000 2.247 -3.163", "Al 1.946 -1.124 -3.163", "P 0.000 0.000 -3.965"], "at_the_reference": ["Mn 0.000 0.000 0.000", "P 1.976 1.141 -0.809", "P 0.000 -2.282 -0.809", "P -1.977 1.141 -0.809", "P 0.000 0.000 2.425", "Al -1.920 -1.108 3.165", "Al 1.919 -1.108 3.165", "Al 0.000 2.216 3.165", "Al 3.867 0.020 -0.017", "Al 1.917 -3.359 -0.017", "Al 1.950 1.126 -3.145", "Al 1.950 3.340 -0.017", "Al -1.917 -3.359 -0.017", "Al 0.000 -2.252 -3.145", "Al -3.868 0.020 -0.017", "Al -1.951 3.340 -0.017", "Al -1.951 1.126 -3.145"]}, "run_times": ["r²SCAN relaxation of the perfect crystal, in the DFT code (2 atoms): 7 s on 8 vCPUs (AMD EPYC).", "r²SCAN relaxation of a fault, with single points of it and of the perfect crystal, in the DFT code, 2 runs (16 to 28 atoms): 45 to 82 s each on 16 vCPUs (Intel Xeon).", "a search of a guest's sites and forms on the learned potential PET-MAD (192 atoms): 118 s on 16 vCPUs (AMD EPYC).", "r²SCAN runs of the wide cell without a guest, in the DFT code, 2 runs (192 atoms): 20 to 68 s each on 16 vCPUs (AMD EPYC, AMD EPYC 9755).", "r²SCAN relaxation and single point of a guest at one site, in the DFT code, 6 runs (192 atoms): 477 to 946 s each on 16 vCPUs (AMD EPYC, Intel Xeon).", "HSE06 single points on r²SCAN's structures, in the DFT code (192 atoms): 1,974 s on 32 vCPUs (AMD EPYC).", "PBEsol search for the perfect crystal's volume, in the DFT code (2 atoms): 6 s on 8 vCPUs (Intel Xeon).", "PBEsol single points on r²SCAN's structures, in the DFT code, 3 runs (192 atoms): 91 to 161 s each on 16 vCPUs (AMD EPYC, Intel Xeon)."]}